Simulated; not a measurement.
{"material": "amorphous Sb₁₈Ge₁₅As₅Se₆₂", "family": "chalcogenide glasses", "design": {"Ge": 15, "As": 5, "Sb": 18, "Si": 0, "Ga": 0, "chalcogens": {"Se": 100}}, "nominal_atomic_percent": {"Sb": 18, "Ge": 15, "As": 5, "Se": 62.0}, "method": "One small cell of this glass, which a learned potential quenched from the melt. r²SCAN-D3 in the DFT code relaxed the atoms without spin, in a cell whose volume the potential had set, and HSE06 was run on the result. A gap lies between a cell's highest filled and lowest empty levels at Γ. The gap without tail states leaves about four orbitals per hundred atoms out of each band. The formation energy is from the elements' crystals, with no correction. The quench is many orders of magnitude faster than any real melt's, and the glass has no hydrogen or pores, so a deposited film may be denser or lighter. This composition may crystallise or unmix when it is really melted. In tests r²SCAN-D3 lowered the potential's resting cells by 20 to 75 meV/atom, so the potential's structures are approximate.", "check_against_measurements": "None of these values has been checked against measurements.", "atoms_in_the_cell": {"As": 4, "Ge": 12, "Sb": 14, "Se": 49}, "shows_crystalline_order": false, "formation_energy_ev_per_atom": -0.15, "r2scan_gap_ev": 1.01, "r2scan_gap_without_tail_states_ev": 1.562, "hse06_gap_ev": 1.499, "hse06_gap_without_tail_states_ev": 2.04, "relaxation": {"converged": true, "steps": 16, "energy_change_ev": -2.162, "largest_force_left_ev_per_angstrom": 0.038}, "structure_from_the_learned_potential": {"cubic_cell_side_angstrom": 13.514, "positions_angstrom": {"As": [[4.69, 2.642, 5.505], [7.086, 11.396, 11.208], [9.165, 8.612, 10.72], [12.666, 5.567, 6.46]], "Ge": [[12.266, 9.801, 10.23], [1.973, 13.351, 13.178], [3.069, 6.917, 0.126], [4.237, 9.216, 10.462], [8.522, 7.471, 0.692], [2.906, 11.38, 5.849], [13.264, 3.269, 4.239], [2.153, 3.874, 7.299], [5.32, 10.005, 7.079], [9.582, 4.808, 11.071], [10.114, 7.511, 8.718], [12.548, 0.223, 10.306]], "Sb": [[1.994, 3.425, 13.463], [0.018, 0.317, 6.516], [8.964, 1.76, 3.588], [9.508, 11.661, 12.352], [6.02, 9.935, 13.193], [5.694, 13.439, 12.288], [2.166, 5.332, 10.248], [11.66, 12.144, 3.83], [11.219, 2.767, 0.683], [0.618, 8.304, 1.876], [5.778, 0.139, 5.265], [9.399, 10.296, 6.552], [10.166, 5.692, 3.527], [8.826, 1.171, 9.998]], "Se": [[0.973, 13.389, 9.105], [3.329, 3.237, 11.246], [6.786, 6.408, 1.889], [8.242, 9.808, 1.072], [4.453, 6.998, 11.698], [11.242, 2.025, 9.457], [5.938, 8.534, 8.794], [10.197, 10.031, 4.099], [0.557, 11.294, 6.061], [3.369, 12.65, 11.369], [12.231, 8.536, 8.23], [9.2, 0.712, 12.577], [0.423, 3.812, 8.902], [2.072, 8.933, 9.302], [10.096, 13.378, 2.145], [3.676, 4.921, 1.245], [0.525, 1.121, 3.867], [11.953, 7.173, 4.843], [3.202, 8.683, 1.676], [0.964, 10.205, 10.944], [12.842, 4.34, 2.17], [3.613, 12.672, 4.015], [8.74, 7.794, 6.839], [3.726, 5.39, 8.181], [4.165, 11.976, 7.825], [7.754, 3.347, 10.956], [10.715, 7.118, 1.415], [5.37, 12.071, 0.954], [6.504, 3.402, 6.931], [3.198, 1.391, 0.988], [3.648, 9.128, 5.645], [6.588, 0.998, 2.95], [10.94, 11.842, 9.925], [1.393, 4.837, 5.185], [7.824, 6.888, 3.963], [3.162, 1.732, 7.122], [11.514, 3.523, 5.822], [8.118, 6.69, 11.85], [0.735, 6.902, 13.195], [8.888, 3.538, 1.597], [10.945, 13.359, 6.02], [1.506, 11.839, 1.47], [11.537, 4.596, 12.358], [7.02, 10.699, 5.525], [10.386, 5.175, 8.858], [7.962, 1.587, 6.786], [13.267, 10.484, 0.714], [11.228, 8.517, 11.953], [13.305, 0.712, 12.556]]}}, "structure_relaxed_by_dft": {"cubic_cell_side_angstrom": 13.514, "positions_angstrom": {"As": [[4.736, 2.39, 5.865], [7.199, 11.798, 11.266], [9.102, 8.782, 10.839], [12.908, 5.623, 6.356]], "Ge": [[12.301, 9.998, 10.343], [1.987, 13.295, 13.123], [3.121, 6.868, 13.467], [4.165, 9.262, 10.512], [8.541, 7.432, 0.76], [2.936, 11.428, 5.822], [13.308, 3.19, 4.096], [2.102, 3.677, 7.423], [5.169, 9.736, 6.994], [9.77, 4.83, 11.079], [10.136, 7.746, 8.798], [12.556, 0.293, 10.275]], "Sb": [[2.005, 3.484, 13.393], [13.439, 0.448, 6.485], [8.939, 1.742, 3.646], [9.518, 12.126, 12.637], [6.091, 10.144, 13.088], [5.668, 0.184, 12.571], [2.302, 5.392, 10.221], [11.555, 12.049, 3.859], [11.072, 2.281, 0.66], [0.644, 8.211, 1.582], [5.936, 0.077, 5.302], [8.947, 10.153, 6.389], [10.431, 5.497, 3.422], [8.729, 1.385, 9.505]], "Se": [[0.656, 12.883, 9.005], [3.456, 3.301, 11.257], [6.885, 6.154, 1.837], [8.213, 9.719, 1.054], [4.504, 6.874, 11.542], [11.244, 1.976, 9.178], [5.821, 8.424, 8.803], [10.135, 9.864, 4.146], [0.605, 11.482, 5.918], [3.483, 12.696, 11.406], [11.994, 9.126, 8.162], [9.187, 1.148, 12.546], [0.406, 3.763, 8.97], [2.019, 8.98, 9.256], [9.745, 13.174, 2.315], [3.603, 4.977, 1.298], [0.292, 0.991, 3.739], [12.087, 7.192, 4.867], [3.142, 8.869, 1.207], [0.977, 9.955, 11.171], [12.924, 4.349, 2.141], [3.778, 12.784, 4.092], [8.776, 7.592, 6.916], [3.674, 5.358, 7.998], [4.323, 11.874, 7.735], [7.827, 3.658, 10.504], [10.767, 6.995, 1.308], [5.664, 12.163, 1.128], [6.32, 3.381, 7.417], [3.096, 1.384, 0.98], [3.255, 9.064, 5.744], [6.449, 1.513, 3.147], [10.833, 12.0, 10.237], [1.518, 4.605, 5.207], [7.919, 6.564, 3.912], [3.061, 1.541, 7.394], [11.688, 3.547, 5.838], [8.228, 6.753, 11.819], [0.784, 6.718, 12.935], [8.995, 3.494, 1.673], [10.926, 13.151, 6.114], [1.32, 11.912, 1.473], [11.564, 4.184, 12.411], [6.667, 9.987, 5.185], [11.095, 5.659, 9.304], [8.356, 2.224, 7.003], [13.118, 10.521, 0.707], [11.202, 8.707, 11.986], [13.23, 0.557, 12.562]]}}, "run_times": ["a learned potential's quench at 0.5 K/ps in LAMMPS, 4 melts to a run, 4 runs (400 atoms): 6,597 to 7,036 s each on 4 vCPUs (AMD EPYC).", "a learned potential's quench of 6 small cells in LAMMPS (79 atoms): 302 s on 4 vCPUs (AMD EPYC).", "r²SCAN-D3 relaxation, 6 runs (77 to 79 atoms): 158 to 520 s each on 16 vCPUs (AMD EPYC, Intel Xeon).", "r²SCAN-D3 single point, 6 runs (77 to 79 atoms): 11 to 20 s each on 16 vCPUs (AMD EPYC).", "HSE06 single point, 6 runs (77 to 79 atoms): 30 to 49 s each on 16 vCPUs (AMD EPYC)."]}